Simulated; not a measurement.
{"formula": "NaRuF6", "space_group": "R-3", "property": "Bader charges", "method": {"name": "r²SCAN, with Bader's analysis of the density", "program": "our DFT code", "known_error": "In our tests on over 100 crystals, our DFT code's and VASP's mean charges of an element differed by 0.01 e in the median, and by about 0.3 e at most, in perchlorates, where our DFT code's match a calculation with all the electrons."}, "notes": ["A Bader charge is not an oxidation state: in a salt it's usually smaller, and in an alloy it also counts how the atoms share the space.", "Our own script averages the atoms' charges, and gives any maximum of the density on a bond between two like atoms of a non-metal or metalloid to those atoms.", "The remaining notes are on the crystal's structure and ground state.", "r²SCAN can choose the wrong magnetic order, or give one to a crystal that really has none."], "caution": "The crystal's structure or ground state is in some doubt; see the notes after the results.", "structure": {"cell": {"a": 5.233, "c": 14.731}, "sites": [["Na", "3a", 0, 0, 0], ["Ru", "3b", 0, 0, 0.5], ["F", "18f", -0.0119, 0.2843, 0.4264]], "relaxed_in": "r²SCAN", "starting_structure": "a guess, made by putting other elements into another crystal's structure, and relaxing or resizing it with learned potentials"}, "values": {"mean_charges_e": {"Na": 0.92, "Ru": 2.56, "F": -0.58}, "mean_basin_volumes_Å3": {"Na": 8.3, "Ru": 9.3, "F": 16.2}}, "ground_state": {"method": "r²SCAN", "program": "our DFT code", "energy_above_hull_meV_per_atom": 0, "magnetic_order": "antiferromagnetic"}, "notes_on_the_results": {"notes": ["The remaining notes are on the crystal's structure and ground state.", "Without a U, the gap in r²SCAN of a compound with moments on an open d shell can be several times too narrow.", "The ground state leaves out spin–orbit coupling, which is strong on Ru, and can change or remove the moments, and with them the order and any gap."]}, "run_times": {"this_property": ["Our DFT code, r²SCAN single point with Bader charges (16 atoms, 200 k-points, spin-polarised): 21 s on 16 vCPUs (AMD EPYC)."]}}